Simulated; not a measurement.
{"material": "P6₃/mmc AuSn(10-11) on P-3m1 PtS₂(0001)", "family": "metals on semiconductors and insulators", "design": {"substrate": "PtS2", "film": "AuSn", "fit": 1}, "method": "One abrupt interface between two stoichiometric slabs in vacuum, at 0 K, with the film strained to the substrate. Indices are on the axes of each space group's standard setting. Each crystal was relaxed beforehand in r²SCAN+rVV10 in VASP. The learned potential PET-MAD ranked its faces and endings, and with D3 chose the arrangement, and but for magnetic metals and some other magnets set the film's thinning and inner displacements and each slab's far face, which DFT holds as they are. r²SCAN+rVV10 in our DFT code (PAW, 480 eV, dipole correction) relaxed up to 6 Å on each side of the interface, and the same atoms of each slab alone, for up to three pairs of endings. The values are those of the pair with the highest work of separation less the cost of its two cuts, which is the potential's less what the bare slabs gain in DFT. Band edges are those of the unstrained bulk crystals in HSE06, plus any spin–orbit shift from r²SCAN in VASP, lined up by the atoms' potentials in each slab's middle, and followed to the interface along any field there.", "check_against_measurements": {"summary": "The barriers were compared with published measurements on 249 pairs, whatever face was measured and with a pair's two barriers related by its measured gap, and were 0.45 eV off for electrons and 0.53 for holes (root mean square), with the largest misses on wide gaps. Their differences between two substrates under one metal beat predicting none, though for electrons only narrowly without the gaps of over 5 eV, but those between two metals on one substrate didn't: they were 0.44 eV off against 0.38, though 70% of those measured at 0.2 eV or more had the right sign. The works were compared with those of 62 pairs, mostly from liquid drops on ceramics or glass and then raised by 28% (the median by which the solid metals' calculated surface energies exceed their liquids' measured surface tensions), and were 0.76 J/m² too high on average, most of all on nitrides, SiC and diamond, and their differences were worse than predicting none (1.04 against 0.54 J/m²). The dipole is unchecked. Where two metals' barriers were calculated to differ by 0.65 eV or more, the measured difference was typically a third of that, so a ranking of metals is the calculation's, and may not hold in real contacts. The 25 electron barriers that were calculated at 0.6 eV or less, with 1.5 eV or more for holes, were 0.5 eV too low on average. About a fifth of the library was added after this comparison: most of its magnets, ordered alloys and semimetals, every crystal of over 24 atoms, and those with Pr, Nd or a noble gas. Eleven electron barriers with those metals, seven of them Cr's, were then 0.77 eV off, or 0.43 without Cr on BN, which was 2.2 eV too low. Three more were stopped unfinished.", "properties": {"electron barrier": {"bar": "missed, with an error in a change of substrate of 0.63 eV, against a bar of 0.40 and 1.31 for predicting no change", "least_change_taken_as_resolved": "0.65 eV"}, "hole barrier": {"bar": "missed, with an error in a change of substrate of 0.80 eV, against a bar of 0.40 and 1.71 for predicting no change", "least_change_taken_as_resolved": "0.8 eV"}}, "failed": {"a barrier's change between two metals on one substrate": "an error of 0.44 eV, against a bar of 0.40 and 0.38 for predicting no change", "work of separation": "an error in a change of 1.04 J/m², against a bar of 0.45 and 0.54 for predicting no change"}}, "known_limit": "Against measurements of liquid metals on crystals with a gap, this method's works of separation did worse than predicting no change. They are those of ideal, clean faces, and can be many times the measured ones, above all on diamond, SiC and nitrides.", "warnings": ["Nothing tests how far the two crystals would react in time, or whether this interface could be grown. Other faces, endings or oxygen contents can give very different values."], "substrate": {"formula": "PtS2", "space_group": "P-3m1", "lattice_lengths_A": [3.556, 3.556, 5.094], "face": "(0001)", "cells_in_the_ending": 1, "outer_planes_before_relaxing": "S, Pt at 1.2 Å, S at 2.5 Å", "on_the_relaxed_bare_face": "each element's outermost atom lies at a depth of 0.0 Å for S and 1.2 Å for Pt", "hse06_gap_eV": 1.2, "r2scan_rvv10_gap_without_spin_orbit_coupling_eV": 0.73, "spin_orbit_coupling_included": true, "bare_ionisation_energy_eV": 5.98, "bare_electron_affinity_eV": 4.78}, "film": {"formula": "AuSn", "space_group": "P6_3/mmc", "lattice_lengths_A": [4.334, 4.334, 5.586], "face": "(10-11)", "cells_in_the_ending": 1, "outer_planes_before_relaxing": "Au, AuSn at 1.4 Å, Sn at 1.8 Å", "on_the_relaxed_bare_face": "each element's outermost atom lies at a depth of 0.0 Å for Au and 0.6 Å for Sn", "note": "The lattice lengths are the unstrained crystal's, and the bare levels the strained film's.", "bare_work_function_eV": 4.63}, "fit": "3 cells of AuSn(10-11) on 8 of PtS₂(0001), with [11-2-3] along [11-20], in 87.6 Å² and 168 atoms; the film is strained by +2.0% and −1.8% in the plane and +0.1% along its normal", "values": {"electron_barrier_eV": 0.42, "hole_barrier_eV": 0.78, "work_of_separation_J_per_m2": 0.66, "shortest_distance_across_A": 2.42, "interface_dipole_eV": -0.57}, "standard_errors": {"work_of_separation_J_per_m2": 0.04, "electron_barrier_eV": 0.01, "hole_barrier_eV": 0.01, "interface_dipole_eV": 0.13, "shortest_distance_across_A": 0.15}, "definitions": {"electron_barrier_eV": "The substrate's conduction edge less the Fermi level.", "hole_barrier_eV": "The Fermi level less the substrate's valence edge.", "work_of_separation_J_per_m2": "The energy to part the interface into two relaxed slabs, with the film still strained.", "shortest_distance_across_A": "The shortest distance between an atom of the substrate and one of the film.", "interface_dipole_eV": "How far joining raises the film's levels against the substrate's, from where a common vacuum level puts them.", "standard_errors": "Rough allowances for tied endings, a field in a slab, charge in r²SCAN's bands or a semimetal's gap on the k-mesh. They aren't statistical, and leave out the method's own error."}, "search": ["the learned potential PET-MAD, with D3's dispersion, relaxed 32 placings of 2 pairs of endings, and has a work of separation of 0.77 J/m² for this one", "PtS₂ ends, before relaxing and in one cell of its face, in S, Pt at 1.2 Å, S at 2.5 Å", "AuSn ends, before relaxing and in one cell of its face, in Au, AuSn at 1.4 Å, Sn at 1.8 Å"], "other_endings": ["in the same DFT with AuSn ending in AuSn, Sn at 0.5 Å, Au at 1.8 Å, which ranks 0.09 J/m² behind: electron barrier 0.44 eV, hole barrier 0.76 eV, dipole −0.83 eV and work of separation 0.58 J/m², with a bare work function of 4.39 eV for AuSn and Au–S nearest across (its joined cell's furthest atom, of Sn, moved 0.51 Å)", "another pair of endings ties with the first, in this ranking or in the potential's alone, so its values could have come first"], "bonding": "shortest distance across 2.42 Å (Au–S, the film's atom first); contacts within 1.17 times their covalent radii and 0.7 Å of both atoms' shortest: Au–S 3.4 per nm² at 2.42–2.56 Å", "structure": {"cell_A": [[-7.112, 0.0, 0.0], [3.556, -12.319, 0.0], [0.0, 0.0, 50.4]], "symbols": "S Pt S S Pt S S Pt S S Pt S S Pt S S Pt S S Pt S S Pt S S Pt S S Pt S S Pt S S Pt S S Pt S S Pt S S Pt S S Pt S S Pt S S Pt S S Pt S S Pt S S Pt S S Pt S S Pt S S Pt S S Pt S S Pt S S Pt S S Pt S S Pt S S Pt S S Pt S S Pt S S Pt S S Pt S S Pt S S Pt S S Pt S S Pt S S Pt S S Pt S Sn Au Sn Au Sn Au Sn Au Sn Au Sn Au Sn Au Sn Au Sn Au Sn Au Sn Au Sn Au Sn Au Sn Au Sn Au Sn Au Sn Au Sn Au Sn Au Sn Au Sn Au Sn Au Sn Au Sn Au", "substrate_atoms": 120, "positions_from_the_learned_potential_A": [[-0.0, -8.22, 7.25], [-1.78, -9.25, 8.49], [-1.78, -7.19, 9.7], [0.0, -8.21, 12.34], [-1.78, -9.24, 13.56], [-1.78, -7.19, 14.79], [0.0, -8.21, 17.43], [-1.78, -9.24, 18.66], [-1.78, -7.19, 19.88], [0.0, -8.21, 22.52], [-1.78, -9.24, 23.75], [-1.78, -7.19, 24.97], [0.03, -8.22, 27.67], [-1.75, -9.26, 28.87], [-1.78, -7.2, 30.06], [-1.78, -5.14, 7.25], [-3.56, -6.17, 8.49], [-3.56, -4.11, 9.7], [-1.78, -5.13, 12.34], [-3.56, -6.16, 13.56], [-3.56, -4.11, 14.79], [-1.78, -5.13, 17.43], [-3.56, -6.16, 18.66], [-3.56, -4.11, 19.88], [-1.78, -5.13, 22.52], [-3.56, -6.16, 23.75], [-3.56, -4.11, 24.97], [-1.78, -5.14, 27.66], [-3.57, -6.16, 28.89], [-3.57, -4.1, 30.12], [-3.56, -2.06, 7.25], [-5.34, -3.09, 8.49], [-5.34, -1.03, 9.7], [-3.56, -2.05, 12.34], [-5.33, -3.08, 13.56], [-5.33, -1.03, 14.79], [-3.56, -2.05, 17.43], [-5.33, -3.08, 18.66], [-5.33, -1.03, 19.88], [-3.56, -2.05, 22.52], [-5.33, -3.08, 23.75], [-5.33, -1.03, 24.97], [-3.56, -2.05, 27.65], [-5.33, -3.08, 28.87], [-5.33, -1.05, 30.12], [-3.56, -8.22, 7.25], [1.77, -9.25, 8.49], [1.77, -7.19, 9.7], [-3.56, -8.21, 12.34], [1.78, -9.24, 13.56], [1.78, -7.19, 14.79], [-3.56, -8.21, 17.43], [1.78, -9.24, 18.66], [1.78, -7.19, 19.88], [-3.56, -8.21, 22.52], [1.78, -9.24, 23.75], [1.78, -7.19, 24.97], [-3.56, -8.22, 27.67], [1.78, -9.25, 28.91], [1.77, -7.19, 30.15], [-5.34, -5.14, 7.25], [-0.0, -6.17, 8.49], [-0.0, -4.11, 9.7], [-5.33, -5.13, 12.34], [0.0, -6.16, 13.56], [0.0, -4.11, 14.79], [-5.33, -5.13, 17.43], [0.0, -6.16, 18.66], [0.0, -4.11, 19.88], [-5.33, -5.13, 22.52], [0.0, -6.16, 23.75], [0.0, -4.11, 24.97], [-5.34, -5.15, 27.66], [0.01, -6.17, 28.89], [-0.02, -4.07, 30.09], [-0.0, -2.06, 7.25], [-1.78, -3.09, 8.49], [-1.78, -1.03, 9.7], [0.0, -2.05, 12.34], [-1.78, -3.08, 13.56], [-1.78, -1.03, 14.79], [0.0, -2.05, 17.43], [-1.78, -3.08, 18.66], [-1.78, -1.03, 19.88], [0.0, -2.05, 22.52], [-1.78, -3.08, 23.75], [-1.78, -1.03, 24.97], [0.0, -2.06, 27.64], [-1.79, -3.07, 28.86], [-1.77, -1.03, 30.12], [1.77, -11.3, 7.25], [-3.56, -0.01, 8.49], [-0.0, -10.27, 9.7], [1.78, -11.29, 12.34], [-3.56, -0.0, 13.56], [0.0, -10.27, 14.79], [1.78, -11.29, 17.43], [-3.56, -0.0, 18.66], [0.0, -10.27, 19.88], [1.78, -11.29, 22.52], [-3.56, -0.0, 23.75], [0.0, -10.27, 24.97], [1.78, -11.29, 27.67], [-3.55, -0.01, 28.89], [0.01, -10.28, 30.14], [-1.78, -11.3, 7.25], [-0.0, -0.01, 8.49], [-3.56, -10.27, 9.7], [-1.78, -11.29, 12.34], [0.0, 0.0, 13.56], [-3.56, -10.27, 14.79], [-1.78, -11.29, 17.43], [0.0, 0.0, 18.66], [-3.56, -10.27, 19.88], [-1.78, -11.29, 22.52], [0.0, 0.0, 23.75], [-3.56, -10.27, 24.97], [-1.76, -11.31, 27.64], [-7.1, -0.02, 28.86], [-3.5, -10.3, 30.08], [-1.5, -0.68, 43.15], [-3.92, -2.19, 42.84], [-1.37, -11.98, 42.73], [-1.37, -2.95, 41.41], [-3.73, -2.14, 40.05], [-1.38, -11.87, 39.84], [-0.24, -1.06, 39.61], [-2.65, -0.24, 38.25], [-1.53, -11.73, 36.98], [-0.37, -0.93, 36.7], [-2.74, -2.45, 36.45], [-5.11, -1.61, 35.2], [-0.44, -0.79, 33.9], [-2.84, -2.25, 33.53], [-0.49, -12.05, 33.24], [-0.41, -3.05, 32.36], [-3.87, -8.89, 43.15], [0.82, -10.4, 42.84], [-0.18, -7.88, 42.73], [-3.74, -11.16, 41.41], [1.01, -10.35, 40.05], [-0.2, -7.77, 39.84], [-2.61, -9.27, 39.61], [2.09, -8.45, 38.25], [-0.33, -7.62, 36.96], [-2.73, -9.14, 36.76], [1.98, -10.66, 36.46], [-0.43, -9.84, 35.18], [-2.95, -8.98, 34.01], [1.81, -10.53, 33.59], [0.76, -7.98, 33.17], [-2.86, -11.18, 32.35], [-2.68, -4.78, 43.15], [-5.1, -6.29, 42.84], [1.0, -3.77, 42.73], [-2.55, -7.05, 41.41], [-4.92, -6.25, 40.05], [0.99, -3.66, 39.84], [-1.43, -5.16, 39.61], [-3.84, -4.34, 38.25], [0.86, -3.52, 36.96], [-1.55, -5.03, 36.73], [-3.97, -6.54, 36.47], [0.74, -5.71, 35.13], [-1.76, -4.86, 33.95], [-4.12, -6.39, 33.6], [-5.12, -3.8, 33.3], [-1.68, -7.16, 32.47]], "relaxed_positions_A": [[-0.0, -8.22, 7.25], [-1.78, -9.25, 8.49], [-1.78, -7.19, 9.7], [0.0, -8.21, 12.34], [-1.78, -9.24, 13.56], [-1.78, -7.19, 14.79], [0.0, -8.21, 17.43], [-1.78, -9.24, 18.66], [-1.78, -7.19, 19.88], [0.0, -8.21, 22.52], [-1.78, -9.24, 23.75], [-1.78, -7.19, 24.97], [-0.0, -8.26, 27.63], [-1.78, -9.27, 28.85], [-1.81, -7.2, 30.06], [-1.78, -5.14, 7.25], [-3.56, -6.17, 8.49], [-3.56, -4.11, 9.7], [-1.78, -5.13, 12.34], [-3.56, -6.16, 13.56], [-3.56, -4.11, 14.79], [-1.78, -5.13, 17.43], [-3.56, -6.16, 18.66], [-3.56, -4.11, 19.88], [-1.78, -5.13, 22.52], [-3.56, -6.16, 23.75], [-3.56, -4.11, 24.97], [-1.8, -5.14, 27.64], [-3.59, -6.17, 28.86], [-3.58, -4.13, 30.12], [-3.56, -2.06, 7.25], [-5.34, -3.09, 8.49], [-5.34, -1.03, 9.7], [-3.56, -2.05, 12.34], [-5.33, -3.08, 13.56], [-5.33, -1.03, 14.79], [-3.56, -2.05, 17.43], [-5.33, -3.08, 18.66], [-5.33, -1.03, 19.88], [-3.56, -2.05, 22.52], [-5.33, -3.08, 23.75], [-5.33, -1.03, 24.97], [-3.58, -2.06, 27.67], [-5.35, -3.09, 28.87], [-5.35, -1.06, 30.15], [-3.56, -8.22, 7.25], [1.77, -9.25, 8.49], [1.77, -7.19, 9.7], [-3.56, -8.21, 12.34], [1.78, -9.24, 13.56], [1.78, -7.19, 14.79], [-3.56, -8.21, 17.43], [1.78, -9.24, 18.66], [1.78, -7.19, 19.88], [-3.56, -8.21, 22.52], [1.78, -9.24, 23.75], [1.78, -7.19, 24.97], [-3.58, -8.24, 27.64], [1.76, -9.26, 28.89], [1.75, -7.2, 30.11], [-5.34, -5.14, 7.25], [-0.0, -6.17, 8.49], [-0.0, -4.11, 9.7], [-5.33, -5.13, 12.34], [0.0, -6.16, 13.56], [0.0, -4.11, 14.79], [-5.33, -5.13, 17.43], [0.0, -6.16, 18.66], [0.0, -4.11, 19.88], [-5.33, -5.13, 22.52], [0.0, -6.16, 23.75], [0.0, -4.11, 24.97], [-5.37, -5.15, 27.64], [-0.02, -6.19, 28.85], [-0.04, -4.1, 30.11], [-0.0, -2.06, 7.25], [-1.78, -3.09, 8.49], [-1.78, -1.03, 9.7], [0.0, -2.05, 12.34], [-1.78, -3.08, 13.56], [-1.78, -1.03, 14.79], [0.0, -2.05, 17.43], [-1.78, -3.08, 18.66], [-1.78, -1.03, 19.88], [0.0, -2.05, 22.52], [-1.78, -3.08, 23.75], [-1.78, -1.03, 24.97], [-0.02, -2.07, 27.65], [-1.81, -3.09, 28.87], [-1.78, -1.04, 30.14], [1.77, -11.3, 7.25], [-3.56, -0.01, 8.49], [-0.0, -10.27, 9.7], [1.78, -11.29, 12.34], [-3.56, 0.0, 13.56], [0.0, -10.27, 14.79], [1.78, -11.29, 17.43], [-3.56, 0.0, 18.66], [0.0, -10.27, 19.88], [1.78, -11.29, 22.52], [-3.56, 0.0, 23.75], [0.0, -10.27, 24.97], [1.76, -11.32, 27.67], [-3.57, -0.02, 28.9], [-0.02, -10.27, 30.13], [-1.78, -11.3, 7.25], [-0.0, -0.01, 8.49], [-3.56, -10.27, 9.7], [-1.78, -11.29, 12.34], [0.0, 0.0, 13.56], [-3.56, -10.27, 14.79], [-1.78, -11.29, 17.43], [0.0, 0.0, 18.66], [-3.56, -10.27, 19.88], [-1.78, -11.29, 22.52], [0.0, 0.0, 23.75], [-3.56, -10.27, 24.97], [-1.78, -11.33, 27.65], [-7.12, -0.03, 28.88], [-3.52, -10.3, 30.11], [-1.49, -0.66, 43.19], [-3.91, -2.17, 42.88], [-1.36, -11.97, 42.77], [-1.36, -2.93, 41.45], [-3.72, -2.12, 40.09], [-1.37, -11.86, 39.88], [-0.23, -1.04, 39.65], [-2.64, -0.22, 38.3], [-1.52, -11.7, 36.99], [-0.36, -0.91, 36.72], [-2.74, -2.45, 36.49], [-5.09, -1.58, 35.2], [-0.44, -0.74, 33.9], [-2.82, -2.26, 33.58], [-0.45, -12.08, 33.25], [-0.34, -2.99, 32.4], [-3.86, -8.87, 43.19], [0.84, -10.38, 42.88], [-0.17, -7.86, 42.77], [-3.73, -11.15, 41.45], [1.02, -10.34, 40.09], [-0.19, -7.75, 39.88], [-2.6, -9.26, 39.65], [2.1, -8.44, 38.3], [-0.29, -7.58, 36.95], [-2.7, -9.11, 36.79], [2.0, -10.65, 36.51], [-0.4, -9.83, 35.19], [-2.94, -8.96, 34.02], [1.85, -10.54, 33.63], [0.8, -8.0, 33.25], [-2.78, -11.15, 32.36], [-2.67, -4.77, 43.19], [-5.09, -6.28, 42.88], [1.01, -3.76, 42.77], [-2.54, -7.04, 41.45], [-4.91, -6.23, 40.09], [1.0, -3.64, 39.88], [-1.42, -5.15, 39.65], [-3.83, -4.33, 38.3], [0.88, -3.47, 36.98], [-1.53, -5.02, 36.76], [-3.94, -6.54, 36.51], [0.79, -5.65, 35.16], [-1.72, -4.84, 33.94], [-4.07, -6.41, 33.65], [-5.07, -3.85, 33.3], [-1.61, -7.16, 32.47]], "largest_force_eV_per_A": 0.014}, "run_times": ["structure search with the learned potential PET-MAD and D3 (168 atoms): 372 s on 16 vCPUs (AMD EPYC).", "r²SCAN+rVV10 potentials and edges of a bulk crystal in our DFT code (3 atoms): 4 s on 16 vCPUs (AMD EPYC).", "HSE06 band edges of a bulk crystal in our DFT code (3 atoms): 6 s on 16 vCPUs (Intel Xeon).", "r²SCAN+rVV10 relaxation of a slab in our DFT code, 5 runs (48 to 168 atoms): 82 to 636 s each on 16 vCPUs (Intel Xeon).", "r²SCAN+rVV10 single point of a slab in our DFT code, 2 runs (168 atoms): 460 to 462 s each on 60 vCPUs (Intel Xeon).", "r²SCAN+rVV10 single point of a slab in our DFT code, 3 runs (48 to 120 atoms): 112 to 289 s each on 16 vCPUs (Intel Xeon)."]}